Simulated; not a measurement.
{"formula": "In4B6O15", "space_group": "R3", "property": "band gap", "method": {"name": "HSE06, without phonons or spin–orbit coupling, but for the values that name the coupling", "program": "dft", "known_error": "In our tests on crystals other than halides to which it gave 4 to 6 eV, HSE06 missed 14 measured band gaps by 0.4 eV on average, nearly always too narrow, and 28 edges of absorption by as much, either way."}, "notes": ["HSE06's band edges were sought on its k-mesh, at points where the ground state's bands lie at or near their edges, and where its own levels pointed to a narrower gap. So a place that symmetry doesn't fix is usually taken from those bands, and is only rough.", "Coordinates of k are in the reciprocal axes of the conventional cell."], "values": {"band_gap_eV": 5.19, "gap_type": "indirect", "valence_top_at": "near zone-boundary point k = (1, 0, 0)", "conduction_bottom_at": "Γ", "least_direct_gap_eV": 5.49, "least_direct_gap_at": "Γ", "band_gap_with_spin_orbit_eV": 5.19}, "structure": {"cell": {"a": 13.006, "c": 6.748}, "sites": [["In", "3a", 0, 0, 0], ["In", "9b", 0.0396, 0.7803, 0.0624], ["B", "9b", 0.1783, 0.051, 0.3234], ["B", "9b", 0.1884, 0.7168, 0.3219], ["O", "9b", 0.0447, 0.1476, 0.2064], ["O", "9b", 0.0753, 0.6871, 0.276], ["O", "9b", 0.1483, 0.1262, 0.8433], ["O", "9b", 0.1599, 0.0493, 0.5267], ["O", "9b", 0.1837, 0.7878, 0.9009]], "relaxed_in": "r²SCAN", "starting_structure": "a guess, made by putting other elements into another crystal's structure, and relaxing or resizing it with learned potentials"}, "ground_state": {"method": "r²SCAN", "program": "dft", "energy_above_hull_meV_per_atom": 100, "band_gap_eV": 4.05, "magnetic_order": "none"}, "notes_on_the_results": {"notes": ["Spin–orbit coupling doesn't change the gap in r²SCAN on this structure, and so is taken not to change HSE06's."]}, "run_times": {"this_property": ["HSE06 single point with band energies (25 atoms, 3×3×3 k-mesh, bands at 3 k-points): 30 s on 16 vCPUs (AMD EPYC).", "r²SCAN+SOC single point with band energies (25 atoms, 32 k-points, with a search for the band edges over many further k-points): 51 s on 16 vCPUs (AMD EPYC).", "Together these used 22 vCPU-minutes.", "Of these, the runs added for a study of the band edges with spin–orbit coupling (methods run: r²SCAN+SOC) used 14 vCPU-minutes.", "A calculation may also rest on runs that weren't added for it."]}}